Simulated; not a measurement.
{"property": "wetting of a surface by a metal: the energies of its first pseudomorphic layers", "metal": "Au", "substrate": "Os(0001)", "series": ["Whole layers on Os(0001), by the metal", "Whole layers of Au, by the substrate"], "slab": "The slab was cut from the bulk crystal, and its lowest 2 atoms are held. Its cell has 8 atoms.", "method": "Plane-wave PAW DFT, with a dipole correction, a 17×17 k-mesh and 0.15 eV of Gaussian smearing, from which the energies are extrapolated to none. r²SCAN+rVV10 (cutoff 570 eV) chose the structures. PBEsol (420 eV), rev-vdW-DF2 (420 eV) and RPBE (420 eV) relaxed those again wherever they give a value, with no wider search. Each of these has its own lattice constant, with r²SCAN+rVV10's c/a. In the DFT code each final energy had a search for lower electronic states with collinear spins, which doesn't try every magnetic order. There is no spin–orbit, zero-point or thermal term, and no vibrations were calculated. The free atom is in each method's lowest state, which needn't be the real atom's.", "search": "Each layer has one atom in the face's smallest cell. It was relaxed from each deep hollow of the best stack so far. The stacks of two and three were also built whole on the clean slab, with each layer in either of its two deepest places, and relaxed. Each method then relaxed the best again from a shifted start with no symmetry, while the other places may be saddles. The buried layer began as the first, with its atom and the substrate's top one swapped. The face's smallest cell allows nothing with a longer period, such as a slightly denser or looser layer, a dislocation, a ripple, or an alloy or antiferromagnetic order within a layer, any of which could lie lower. The clean face is unreconstructed too, which favours wetting where the real one reconstructs.", "definitions": "A layer's energy is the best stack's with it less the best without it, for each atom, over the unstrained bulk metal. If the first is negative, a whole layer is lower than large islands on this bare surface, so the metal wets it in equilibrium. If it's positive, this pseudomorphic layer alone doesn't wet.", "known_errors": "This method missed our own mark against measurements. In r²SCAN+rVV10 the first layer's sign gave the observed growth in 29 of 35 pairs, and wrongly said 'wets' in 1 and 'does not wet' in 5, while guessing that metals alone are wetted gets 29. Most of the latter misses are cobalt's. Real growth needn't be in equilibrium, and no nitride or carbide was among those pairs. On twelve of their own faces, metals' layers, which should be zero, were within 0.04 eV of it (about 1% of their cohesive energies). The smallest cell can hold a layer that isn't stable. ", "layers'_energies_over_the_bulk_metal_eV": {"layer 1": {"r²SCAN+rVV10": -0.42, "PBEsol": -0.47, "rev-vdW-DF2": -0.43, "RPBE": -0.4}, "layer 2": {"r²SCAN+rVV10": -0.02, "PBEsol": -0.02, "rev-vdW-DF2": -0.01, "RPBE": 0.0}, "layer 3": {"r²SCAN+rVV10": 0.05, "PBEsol": 0.06, "rev-vdW-DF2": 0.06, "RPBE": 0.06}}, "agreement_on_the_sign": {"layer 1": "all 4 methods agree", "layer 2": "too close to tell, as a value is within 0.04 eV of zero", "layer 3": "all 4 methods agree"}, "first_layer's_change_of_the_surface_energy_J_per_m2": {"r²SCAN+rVV10": -1.04, "PBEsol": -1.17, "rev-vdW-DF2": -1.07, "RPBE": -0.98}, "first_layer's_binding_against_free_atoms_eV": {"r²SCAN+rVV10": 4.24, "PBEsol": 4.2, "rev-vdW-DF2": 3.8, "RPBE": 2.86}, "first_layer_buried_under_the_substrate's_top_layer_over_lying_on_it_eV": {"r²SCAN+rVV10": 1.84, "PBEsol": 1.78, "rev-vdW-DF2": 1.75, "RPBE": 1.76}, "free_atom's_unpaired_electrons": {"r²SCAN+rVV10": 1.0, "PBEsol": 1.0, "rev-vdW-DF2": 1.0, "RPBE": 1.0}, "bulk_metal_cohesive_energy_eV": {"r²SCAN+rVV10": 3.82, "PBEsol": 3.73, "rev-vdW-DF2": 3.37, "RPBE": 2.46}, "in_r²SCAN+rVV10": {"surface_cell_ang": [[2.731, 0.0], [1.365, 2.365]], "bulk_metal": "fcc, with a = 4.101 Å", "principal_strains_of_the_layers_percent": {"against its own fcc (111)": [-5.8, -5.8]}, "clean_slab": {"work_function_eV": 5.43}, "with 1 layer": {"neighbours_beneath_from_the_first_layer_up": ["3 Os at 2.92 Å"], "top_layer's_other_places_over_this_one_eV": {"3 Os at 2.92 Å, and straight above Os at a depth of 4.52 Å": 0.02}, "bader_charges_from_the_first_layer_up_e": [-0.11], "Hirshfeld_moments_from_the_first_layer_up_muB": [0.0], "top_layer's_d_band_centre_within_-10_to_8_eV_of_the_Fermi_level_eV": -4.19, "work_function_eV": 5.26, "atoms_ang": ["Os 0.000 0.000 2.000", "Os 2.731 1.577 4.155", "Os 0.000 -0.003 6.300", "Os 2.731 1.571 8.467", "Os 0.000 -0.008 10.611", "Os 2.731 1.566 12.778", "Os 0.000 -0.012 14.940", "Os 2.731 1.564 17.008", "Au 5.461 3.140 19.471"]}, "with 2 layers": {"neighbours_beneath_from_the_first_layer_up": ["3 Os at 2.90 Å", "2 Au at 3.05 Å and 1 Au at 3.06 Å, and straight above Os at a depth of 7.12 Å"], "top_layer's_other_places_over_this_one_eV": {"1 Au at 3.06 Å and 2 Au at 3.07 Å, and straight above Os at a depth of 5.06 Å": 0.01}, "bader_charges_from_the_first_layer_up_e": [-0.07, -0.04], "Hirshfeld_moments_from_the_first_layer_up_muB": [0.0, 0.0], "top_layer's_d_band_centre_within_-10_to_8_eV_of_the_Fermi_level_eV": -3.85, "work_function_eV": 5.39, "atoms_ang": ["Os 0.000 0.000 2.000", "Os 2.731 1.577 4.155", "Os 0.000 0.000 6.301", "Os 2.731 1.576 8.466", "Os 0.000 -0.001 10.611", "Os 2.731 1.575 12.780", "Os 0.000 -0.002 14.936", "Os 2.731 1.575 17.011", "Au 5.461 3.155 19.442", "Au 8.192 4.740 22.055"]}, "with 3 layers": {"neighbours_beneath_from_the_first_layer_up": ["2 Os at 2.89 Å and 1 Os at 2.90 Å", "2 Au at 3.00 Å and 1 Au at 3.03 Å, and straight above Os at a depth of 7.07 Å", "2 Au at 3.11 Å and 1 Au at 3.15 Å, and straight above Os at a depth of 7.69 Å"], "top_layer's_other_places_over_this_one_eV": {"1 Au at 3.11 Å, 1 Au at 3.12 Å and 1 Au at 3.13 Å, and straight above Au at a depth of 5.26 Å": 0.0}, "bader_charges_from_the_first_layer_up_e": [-0.08, 0.0, -0.02], "Hirshfeld_moments_from_the_first_layer_up_muB": [0.0, 0.0, 0.0], "top_layer's_d_band_centre_within_-10_to_8_eV_of_the_Fermi_level_eV": -3.82, "work_function_eV": 5.44, "atoms_ang": ["Os 0.000 0.000 2.000", "Os 2.731 1.577 4.155", "Os 0.000 0.000 6.301", "Os 2.731 1.577 8.466", "Os 0.000 0.001 10.611", "Os 2.731 1.578 12.780", "Os 0.000 0.002 14.933", "Os 2.731 1.578 17.011", "Au 5.461 3.160 19.437", "Au 8.192 4.770 22.004", "Au 10.923 6.398 24.697"]}, "with the buried layer": {"top_atoms_ang": ["Os 2.731 1.575 12.776", "Os 0.000 -0.002 14.862", "Au 2.731 1.574 17.272", "Os 5.461 3.151 19.612"]}}, "run_times": ["r²SCAN+rVV10 relaxation of a bulk metal in the DFT code, 2 runs (1 to 2 atoms): 11 to 18 s each on 8 vCPUs (AMD EPYC).", "r²SCAN+rVV10 relaxation of a clean slab (8 atoms): 87 s on 16 vCPUs (AMD EPYC).", "r²SCAN+rVV10 relaxation of whole layers, with the search for lower states, in the DFT code, 21 runs (9 to 11 atoms): 239 to 1,334 s each on 8 vCPUs (AMD EPYC, AMD EPYC 9755, Intel Xeon).", "r²SCAN+rVV10 relaxation of whole layers from a shifted start, with no symmetry, in the DFT code, 8 runs (9 to 11 atoms): 87 to 452 s each on 8 vCPUs (AMD EPYC, Intel Xeon).", "PBEsol relaxation of a bulk metal in the DFT code, 2 runs (1 to 2 atoms): 7 to 9 s each on 8 vCPUs (AMD EPYC).", "PBEsol relaxation of a clean slab (8 atoms): 6 s on 16 vCPUs (AMD EPYC).", "PBEsol relaxation of whole layers, with the search for lower states, in the DFT code, 4 runs (9 to 11 atoms): 82 to 181 s each on 8 vCPUs (AMD EPYC).", "PBEsol relaxation of whole layers from a shifted start, with no symmetry, in the DFT code, 4 runs (9 to 11 atoms): 57 to 179 s each on 8 vCPUs (AMD EPYC).", "rev-vdW-DF2 relaxation of a bulk metal in the DFT code, 2 runs (1 to 2 atoms): 7 to 17 s each on 8 vCPUs (AMD EPYC).", "rev-vdW-DF2 relaxation of a clean slab (8 atoms): 6 s on 16 vCPUs (AMD EPYC).", "rev-vdW-DF2 relaxation of whole layers, with the search for lower states, in the DFT code, 4 runs (9 to 11 atoms): 79 to 228 s each on 8 vCPUs (AMD EPYC).", "rev-vdW-DF2 relaxation of whole layers from a shifted start, with no symmetry, in the DFT code, 4 runs (9 to 11 atoms): 58 to 236 s each on 8 vCPUs (AMD EPYC).", "RPBE relaxation of a bulk metal in the DFT code, 2 runs (1 to 2 atoms): 7 to 9 s each on 8 vCPUs (AMD EPYC).", "RPBE relaxation of a clean slab (8 atoms): 6 s on 16 vCPUs (AMD EPYC).", "RPBE relaxation of whole layers, with the search for lower states, in the DFT code, 4 runs (9 to 11 atoms): 72 to 159 s each on 8 vCPUs (AMD EPYC).", "RPBE relaxation of whole layers from a shifted start, with no symmetry, in the DFT code, 4 runs (9 to 11 atoms): 41 to 224 s each on 8 vCPUs (AMD EPYC).", "r²SCAN+rVV10 single point of a clean slab, with the search for lower states, in the DFT code (8 atoms): 70 s on 16 vCPUs (AMD EPYC).", "r²SCAN+rVV10 states of a free atom in the DFT code (1 atoms): 41 s on 8 vCPUs (AMD EPYC).", "PBEsol single point of a clean slab, with the search for lower states, in the DFT code (8 atoms): 37 s on 16 vCPUs (AMD EPYC).", "PBEsol states of a free atom in the DFT code (1 atoms): 10 s on 8 vCPUs (AMD EPYC).", "rev-vdW-DF2 single point of a clean slab, with the search for lower states, in the DFT code (8 atoms): 38 s on 16 vCPUs (AMD EPYC).", "rev-vdW-DF2 states of a free atom in the DFT code (1 atoms): 17 s on 8 vCPUs (AMD EPYC).", "RPBE single point of a clean slab, with the search for lower states, in the DFT code (8 atoms): 37 s on 16 vCPUs (AMD EPYC).", "RPBE states of a free atom in the DFT code (1 atoms): 9 s on 8 vCPUs (AMD EPYC)."]}